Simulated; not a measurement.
{"property": "local vibrational modes of a defect", "host": "bixbyite In₂O₃", "formula": "In2O3", "defect": "Ga on a site of In paired with N on a site of O", "symbol": "Ga_In–N_O", "charge": "+3", "space_group_of_the_host": "Ia-3", "series": ["Local modes of N on a site of O paired with another defect, in bixbyite In₂O₃", "Local modes of Ga_In–N_O in bixbyite In₂O₃, by charge", "Local modes of Ga_In–N_O(+3) across hosts"], "method": "Every value is calculated by DFT, and not measured, in the plane-wave PAW program VASP 6.6.1, and is in the meta-GGA r²SCAN unless it's under another method's name. The cell has 80 sites, on the lattice of r²SCAN in our DFT code, with one mean-value k-point, a cutoff of 500 eV and the PAW files Ga_d_GW, In_d, N_GW_new and O_GW_new. Its charge has a uniform background, and its forces no correction for that. Each run began with a rough one in PBEsol, from neutral atoms, whose mismatch in charge can set off a BRMIX warning there. The form and spin that it starts from were the lowest at this charge in HSE06, in a search of many sites, shapes and spins in our DFT code, on an earlier build, in which this charge is stable for some Fermi levels. That leaves out states whose carrier spreads into the host's bands. Such a search misses a lower form in about 4% of cases. r²SCAN relaxed that start, and moved the light atom (N#1) by ±0.02 Å along three axes. The other force constants began as the perfect supercell's in r²SCAN, with guessed springs for new bonds. Those that a local mode needs were then calculated, by further moves along it, until at least 95% of it lay along calculated moves. That analysis is by our own code. To compare methods, the screened hybrid HSE06 and the GGAs PBEsol and RPBE were each set to relax the defect in that cell, and to move it there along the highest of those modes, up to three (only the highest of a degenerate set), allowing for a small change in their shape. All keep that one lattice. Each method's own would change its values. There is no dispersion term, spin–orbit coupling, temperature or zero-point expansion of the lattice.", "lab_check": "For modes of heavier atoms, r²SCAN passed a check against 45 measured lines in semiconductors, with none in an oxide. It found no mode for one. Its harmonic values of the rest were 2.0% off on average and 9% at worst, and its changes between defects in one host were 8% off, with the right sign in 269 of the 270 that were over 3%. HSE06 was about 2% off, and PBEsol and RPBE 3 to 4% too low. Over both H and heavier atoms, 45 isotope shifts were 4.6% off. Most of the measured lines were read in abstracts, reviews and tables, and no mode in a gap of the host's bands was among them.", "known_error": "In 95 defects in oxides, nitrides and other crystals with wide gaps, a cell of about twice this size changed local modes by 0.5% on average and 2.6% at most, but for one that relaxed otherwise. A 2×2×2 k-mesh changed those of about 120 defects by 0.2% on average and 3% at most. Harder PAW files at 950 eV changed 115 defects' modes by 0.5% on average and 7% at most. Moving every atom changed three defects' by at most 0.2%. A mode near a band's edge can count as local in one cell and not in another, and one can be missed if it's weakly localised, above all in a gap, or if it lies mostly on a displaced neighbour. Under 1,000 cm⁻¹ HSE06's values, which come from its forces, are now and then rough. ", "definitions": "A local mode here lies outside the perfect crystal's phonon bands (over 1% above their top, or in a gap and 2.5% clear of them), and has at least 30% of its kinetic energy on the light atoms and their neighbours. The defect's other atoms may have modes of their own, which are given apart, and only where they were calculated and lie over 2% above the bands. The point group is that of the atoms within about 3 Å of the defect, to 0.05 Å. Modes that it makes degenerate are given as one, at their mean, since the cell's shape and its k-points can split them, and can lower the point group too. Wavenumbers are harmonic unless they're called anharmonic, and are for each element's commonest isotope. Whether a mode shows in infrared absorption or Raman scattering isn't calculated. A light atom's force constants and own wavenumbers are with every other atom held, along its three principal axes, and aren't lines of a spectrum. Its quartiles are those of the wavenumbers among which its kinetic energy along that axis is shared once all atoms move. Inside the host's bands these are rough, since they rest mostly on the perfect crystal's force constants, and are no sharp lines. A small v is a vacancy.", "notes": ["The perfect host's force constants were calculated with the PAW file In_d_GW in place of In_d."], "structure_in_r²SCAN": {"shape": "One Ga lies 0.53 Å from a 6-fold site of In, with 4 O at 1.90 to 1.97 Å and 1 N at 2.05 Å. One N lies between the sites, with 1 O at 1.25 Å and 1 Ga at 2.05 Å. A 4-fold site of O is empty, 2.51 Å from the Ga and 1.14 Å from the N. Those two atoms are 2.05 Å apart. Of the host's other atoms, these have drawn apart: In–O from 2.23 to 2.99 Å.", "point_group": "C1", "atoms_Å": {"N#1": "0.000 0.000 0.000", "O#2": "0.323 0.822 -0.889", "Ga#3": "-2.033 0.205 -0.201"}, "largest_force_left_eV/Å": 0.004}, "electrons_in_r²SCAN": {"net_spin_μB": 2, "moments_in_the_atoms'_spheres_μB": {"N#1": 0.85, "O#2": 0.53, "Ga#3": 0.05}, "least_gap_within_one_spin_at_the_k_point_eV": 1.7, "energies_of_other_net_spins_above_it_unrelaxed_eV": {"0 μB, with every electron paired (opposed spins weren't tried, and may lie lower)": 0.91, "4 μB": 2.48}}, "top_of_the_host's_phonon_bands_in_r²SCAN": "628 cm⁻¹, from the force constants of a perfect cell of 160 sites. Those lack the long-range field of the longest longitudinal optical waves, which may lie higher, or in a gap. Without that field a gap among the optical bands can also close, and a mode in it then isn't listed.", "local_modes": [{"r²SCAN_wavenumber_cm⁻¹": 1425, "degeneracy": 1, "lies": "127% above the host's phonon bands", "motion": "It mainly stretches O#2–N#1.", "shares_of_its_kinetic_energy": {"N#1": 0.53, "O#2": 0.47}, "moves_for_a_longest_of_1": {"N#1": "-0.30 -0.65 0.70", "O#2": "0.27 0.57 -0.62"}, "changes_of_bonds_with_those_moves": {"N#1–O#2": 1.88, "N#1–Ga#3": -0.16}, "direction_of_N#1's_move": "17° from a ⟨110⟩ direction", "isotopes_in_r²SCAN": [{"change": "¹⁵N in place of ¹⁴N at N#1", "wavenumber_cm⁻¹": 1399, "shift_cm⁻¹": -25.2}, {"change": "¹⁸O in place of ¹⁶O at O#2", "wavenumber_cm⁻¹": 1387, "shift_cm⁻¹": -37.9}], "by_method_cm⁻¹": {"r²SCAN": 1425, "HSE06": 1547, "PBEsol": 1412, "RPBE": 1371}, "methods'_range_as_%_of_their_mean": 12.2}], "light_atoms_in_r²SCAN": [{"atom": "N#1", "neighbours_Å": {"O#2": 1.253, "Ga#3": 2.053}, "angle_between_them_°": 97, "principal_axes": [{"axis": "-0.32 -0.64 0.70", "force_constant_eV/Å²": 56.0, "own_wavenumber_cm⁻¹": 1043, "quartiles_cm⁻¹": [150, 1420, 1420]}, {"axis": "-0.95 0.23 -0.22", "force_constant_eV/Å²": 7.19, "own_wavenumber_cm⁻¹": 374, "quartiles_cm⁻¹": [340, 400, 420]}, {"axis": "0.01 0.73 0.68", "force_constant_eV/Å²": 2.3, "own_wavenumber_cm⁻¹": 211, "quartiles_cm⁻¹": [190, 190, 210]}]}], "bonds_by_method_Å": {"N#1–O#2": {"r²SCAN": 1.253, "HSE06": 1.236, "PBEsol": 1.253, "RPBE": 1.264}}, "host_crystal": {"primitive_cell_Å": ["5.0785 5.0785 5.0785", "5.0785 -5.0785 -5.0785", "-5.0785 5.0785 -5.0785"], "supercell_matrices": {"80 sites": [[1, 0, 1], [0, 1, 1], [-1, -1, 0]]}}, "run_times": ["r²SCAN relaxation, force constants and local modes, in VASP, in the small cell (80 atoms): 5,319 s on 16 vCPUs (AMD EPYC).", "HSE06 relaxation and displacements, in VASP, in the small cell (80 atoms): 5,309 s on 32 vCPUs (Intel Xeon).", "PBEsol relaxation and displacements, in VASP, in the small cell (80 atoms): 766 s on 16 vCPUs (Intel Xeon).", "RPBE relaxation and displacements, in VASP, in the small cell (80 atoms): 705 s on 16 vCPUs (Intel Xeon).", "r²SCAN single point at another spin, in VASP, in the small cell, 2 runs (80 atoms): 217 to 441 s each on 16 vCPUs (AMD EPYC)."]}